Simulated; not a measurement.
{"formula": "NiAlCr4S8", "space_group": "F-43m", "property": "surface energy and band edges", "of": {"face": "(1 1 1)", "terminations": ["Al, with 4 S at 0.77 Å beneath it as cut", "Cr, with Ni at 0.62 Å beneath it as cut"]}, "method": {"name": "r²SCAN on a slab, with HSE06 for the band edges that are marked so", "program": "dft"}, "notes": ["The cut breaks 7.1 Cr–S (2.43 to 2.46 Å), 2.4 Al–S (2.28 Å) and 2.4 Ni–S (2.23 Å) bonds per nm², for the two new faces together.", "The slab's two sides differ, so its energy and stress are their means, and any pair of numbers is in the order of the terminations.", "The slab is bare and stoichiometric. A learned potential (PET-OMat) chose its cut and starting positions, from which r²SCAN relaxed it, with its middle held.", "The remaining notes are on the crystal's structure and ground state.", "r²SCAN's large moments can open a gap in a chalcogenide or pnictide of Fe, Co or Ni that is really a metal, as FeSe is, though a real gap may also be over twice as wide.", "r²SCAN can choose the wrong magnetic order, or give one to a crystal that really has none."], "caution": "Some of these results are doubtful; see the notes after them.", "structure": {"cell": {"a": 9.886}, "sites": [["Ni", "4a", 0, 0, 0], ["Al", "4c", 0.25, 0.25, 0.25], ["Cr", "16e", 0.6303, 0.6303, 0.6303], ["S", "16e", 0.3828, 0.3828, 0.3828], ["S", "16e", 0.8699, 0.8699, 0.8699]], "relaxed_in": "r²SCAN", "starting_structure": "a guess, made by putting other elements into another crystal's structure, and relaxing or resizing it with learned potentials", "slab": {"atoms": 84, "thickness_A": 17.1, "surface_cell": {"a": 7.06, "b": 11.99, "gamma": 90.0}}}, "values": {"mean_surface_energy_J_per_m2": null, "ionisation_energy_eV": null, "electron_affinity_eV": null}, "ground_state": {"method": "r²SCAN", "program": "dft", "energy_above_hull_meV_per_atom": 0, "magnetic_order": "antiferromagnetic"}, "notes_on_the_results": {"notes": ["The slab, or the cell that it's set against, may not have kept the crystal's state of spins and orbitals, since the slab has under a quarter of that cell's gap. So its figures are unreliable, and none is given as a value.", "The remaining notes are on the crystal's structure and ground state.", "In its magnetic order, a distortion strains the crystal by up to 1.9% and shifts atoms by up to 0.08 Å, which is averaged out in the structure that is given."], "on_the_method": {"known_error": "None applies, since it gives no value."}}, "run_times": {"this_property": ["The learned potential PET-OMat, first guess at the structure, which DFT may not use (28 atoms): 7 s on 4 vCPUs (Intel Xeon).", "The learned potential PET-OMat, screening and relaxations of candidate slabs, 8 runs: from 8 s (at most 96 atoms) to 6.8 min (at most 200 atoms, 3 faces) on 16 vCPUs, summing to 21 min.", "r²SCAN single point, 30 runs (spin-polarised): from 15 s (28 atoms, 4×4×4 k-mesh) to 13 min (112 atoms, 24 k-points, cell with vacuum) on 16 vCPUs, summing to 2.1 h.", "r²SCAN single point, 2 runs (168 atoms, spin-polarised, cell with vacuum): 10 min (20 k-points) and 18 min (24 k-points) on 32 vCPUs (Intel Xeon).", "r²SCAN relaxation in a fixed cell, 10 runs (spin-polarised, cell with vacuum): from 51 s (56 atoms, 8 k-points, 6 steps) to 19 min (84 atoms, 24 k-points, 6 steps) on 16 vCPUs, summing to 89 min.", "r²SCAN relaxation in a fixed cell, 3 runs (spin-polarised, cell with vacuum, 5 steps): from 8.4 min (112 atoms, 12 k-points) to 14 min (168 atoms, 12 k-points) on 32 vCPUs (Intel Xeon), summing to 35 min.", "r²SCAN single point with band energies, 4 runs (spin-polarised): from 11 s (28 atoms, 48 k-points, bands at 1 k-point) to 17 min (168 atoms, 6 k-points, bands at 14 k-points, cell with vacuum) on 16 vCPUs, summing to 32 min.", "r²SCAN single point with band energies (28 atoms, 3×3×3 k-mesh, bands at 1 k-point, spin-polarised): 39 s on 4 vCPUs (Intel Xeon).", "r²SCAN single point with band energies (168 atoms, 24 k-points, bands at 14 k-points, spin-polarised, cell with vacuum): 25 min on 32 vCPUs (Intel Xeon).", "HSE06 single point with band energies (28 atoms, 3×3×3 k-mesh, bands at 6 k-points, spin-polarised): 57 s on 16 vCPUs (AMD EPYC).", "HSE06 single point, 3 runs (56 atoms, 6 k-points, spin-polarised, cell with vacuum): 8.5 to 16 min each on 16 vCPUs (Intel Xeon), summing to 34 min.", "HSE06 single point, 2 runs (112 atoms, spin-polarised, cell with vacuum): 24 min (4 k-points) and 32 min (6 k-points) on 32 vCPUs (Intel Xeon).", "Together these used 157 vCPU-hours.", "These runs were for 7 cuts of its faces together."]}}